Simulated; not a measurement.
{"property": "how strain changes a point defect's energies", "host": "rock-salt MgO", "formula": "MgO", "defect": "F on a site of O paired with Li on a site of Mg", "symbol": "F_O–Li_Mg", "method": "Plane-wave PAW DFT, in a supercell of 160 sites with one k-point away from Γ, Gaussian smearing of 0.01 eV and no symmetry, at 0 K and without vibrations, dispersion or spin–orbit coupling. Each charge starts from its own lowest site, structure and spin, which a search of many sites, rebonded shapes and random moves had found in r²SCAN and HSE06, without strain and with an older build. HSE06 relaxed the atoms to 0.005 eV/Å without strain, and to 0.01 at each strain of the series. DD-r²SCAN and r²SCAN each moved the atoms again, without strain. Each method has its own lattice and elastic constants, and its cutoff's middle is 510 eV in HSE06, 570 eV in DD-r²SCAN and 570 eV in r²SCAN. DD-r²SCAN is a dielectric-dependent global hybrid on r²SCAN, whose 33.3% of exact exchange is the inverse of r²SCAN's optical permittivity. G₀W₀ gives only the slope of the host's gap, on r²SCAN's orbitals and lattice and among 6×6×6 k-points. Each relaxed cell was searched for lower electronic states. A strained one starts from the unstrained structure and magnetic order, so another form may come lower under strain. Dipoles come from the stress less the perfect supercell's, averaged over the defect's own symmetry.", "known_error": "Against measurements, and as a share of their mean size, HSE06 missed the volumes of 12 dopants in Si, Ge, GaAs and diamond by 20% on average, the pressure shifts of 16 levels in Si, Ge, GaAs and InP by 19%, and the traceless dipoles of 6 defects in Si and diamond by 26%, with every clear sign right. Most of those levels' shifts are largely the band's own. No other host was checked, and so no oxide or nitride.", "definitions": "Strain and stress are positive in tension. The conventional cell's a lies along x and its b in the plane of x and y, and tensors are listed as xx, yy, zz, yz, xz and xy. The elastic dipole is minus the formation energy's slope in the strain, with the atoms' chemical potentials fixed. The relaxation volume is that energy's slope in the pressure, where 1 Å³ is 6.24 meV/GPa. It's the crystal's change of volume at a fixed number of sites. An atom's listed neighbours are only its nearest, and may leave out bonds that are over about a tenth longer. Under biaxial strain the crystal is a film on the named plane with a free face, and under uniaxial stress a bar along the named direction with free sides, both by linear elasticity. Slopes are for the printed orientation under each equivalent plane or direction. The series takes at each sign the one that lowers the energy most, as if the defect could turn.", "notes": [], "host_crystal": {"space_group": "Fm-3m", "a_b_c_Å": {"HSE06": [4.202, 4.202, 4.202], "DD-r²SCAN": [4.166, 4.166, 4.166], "r²SCAN": [4.204, 4.204, 4.204]}, "volume_per_atom_Å3": {"HSE06": 9.27, "DD-r²SCAN": 9.04, "r²SCAN": 9.29}, "bulk_modulus_GPa": {"HSE06": 167, "DD-r²SCAN": 181, "r²SCAN": 167}, "elastic_constants_in_HSE06_GPa": {"C11": 306, "C12": 97, "C44": 155}, "band_gap_eV": {"HSE06": 6.55, "DD-r²SCAN": 8.94, "r²SCAN": 5.69}, "gap_under_pressure_meV_per_GPa": {"HSE06": 64.5, "DD-r²SCAN": 64.7, "r²SCAN": 61.2, "G₀W₀": 73.0}}, "states": [{"charge": 0, "net_spin_μB": 0, "structure_in_HSE06": {"point_group_within_0.1_Å": "4mm", "in_words": "One Li has 1 O at 1.98 Å, 4 O at 2.15 Å, 1 F at 2.34 Å and 4 Mg at 2.82 Å, and lies 0.17 Å from a site of Mg, which in the perfect crystal has 6 neighbours at a mean 2.10 Å. One F has 5 Mg at 2.12 to 2.19 Å and 1 Li at 2.34 Å, and lies on a site of O, which in the perfect crystal has 6 neighbours at a mean 2.10 Å.", "nearest_atoms_Å": ["Li -1.17 0.00 0.00", "F 1.17 0.00 0.00", "O -3.15 0.00 0.00", "Mg 3.29 0.00 0.00", "O -0.98 2.14 0.00", "O -0.98 0.00 -2.14", "O -0.98 0.00 2.14", "O -0.98 -2.14 0.00", "Mg 1.07 2.19 0.00", "Mg 1.07 0.00 2.18", "Mg 1.07 0.00 -2.18", "Mg 1.07 -2.19 0.00", "Mg -3.08 2.08 0.00", "Mg -3.08 0.00 2.08", "Mg -3.08 0.00 -2.08", "Mg -3.08 -2.08 0.00"]}, "Bader_charges_and_volumes_in_HSE06": "Li +0.89 e and 2.9 Å³; F -0.96 e and 12.7 Å³; the perfect host's Mg +1.74 e and 4.5 Å³; the perfect host's O -1.74 e and 14.1 Å³", "elastic_dipole_eV": {"HSE06": [-0.3, 0.5, 0.5, 0.0, 0.0, 0.0], "DD-r²SCAN": [-0.5, 0.3, 0.3, 0.0, 0.0, 0.0], "r²SCAN": [-0.4, 0.3, 0.3, 0.0, 0.0, 0.0]}, "relaxation_volume_Å3": {"HSE06": 0.2, "DD-r²SCAN": 0.0, "r²SCAN": 0.1}, "slopes_of_the_formation_energy": {"meV_per_%_of_biaxial_strain": {"(0 0 1), (0 1 0)": {"HSE06": 1, "DD-r²SCAN": 4, "r²SCAN": 3}, "(1 0 0)": {"HSE06": -12, "DD-r²SCAN": -8, "r²SCAN": -9}}, "meV_per_%_of_strain_under_uniaxial_stress": {"[1 1 0], [1 -1 0], [1 0 -1], [1 0 1]": {"HSE06": 1, "DD-r²SCAN": 2, "r²SCAN": 1}, "[0 1 1], [0 1 -1]": {"HSE06": -6, "DD-r²SCAN": -4, "r²SCAN": -4}}}}], "agreement_of_the_methods": "Each of the defect's volumes and slopes has 3 methods. Of the 1 that aren't close to zero, they agree on every sign, and their range is a median 32% of the largest size.", "series_in_HSE06": {"hydrostatic_pressure": {"volume_change_%": [-1.5, 0.0, 1.5], "pressure_GPa": [2.59, 0.0, -2.42], "band_gap_eV": [6.718, 6.554, 6.395], "charge_0": {"change_in_formation_energy_meV": [1, 0, -6], "mean_distance_from_Li_to_its_5_nearest_O_Å": [2.101, 2.115, 2.129], "mean_distance_from_F_to_its_5_nearest_Mg_Å": [2.161, 2.174, 2.187]}}, "biaxial_strain_on_(0 0 1)_unless_another_is_named": {"strain_%": [-2.0, -1.0, 0.0, 1.0, 2.0], "stress_GPa": [-7.76, -3.63, 0.0, 3.2, 6.02], "volume_change_per_unit_strain": 1.36, "band_gap_eV": [6.792, 6.671, 6.554, 6.392, 6.232], "charge_0": {"plane": ["(0 0 1)", "(0 0 1)", null, "(1 0 0)", "(1 0 0)"], "change_in_formation_energy_meV": [-26, -7, 0, -17, -42], "mean_distance_from_Li_to_its_5_nearest_O_Å": [2.098, 2.106, 2.115, 2.135, 2.156], "mean_distance_from_F_to_its_5_nearest_Mg_Å": [2.158, 2.166, 2.174, 2.193, 2.213]}}, "uniaxial_stress_along_[1 1 0]_unless_another_is_named": {"strain_%": [-1.0, 0.0, 1.0], "stress_GPa": [-3.36, 0.0, 3.15], "volume_change_per_unit_strain": 0.65, "band_gap_eV": [6.59, 6.554, 6.438], "charge_0": {"direction": ["[1 1 0]", null, "[0 1 1]"], "change_in_formation_energy_meV": [-3, 0, -8], "mean_distance_from_Li_to_its_5_nearest_O_Å": [2.111, 2.115, 2.125], "mean_distance_from_F_to_its_5_nearest_Mg_Å": [2.17, 2.174, 2.183]}}}, "run_times": ["HSE06 relaxation and search for lower states of the perfect supercell, in the DFT code (160 atoms): 27 s on one H100.", "HSE06 relaxation and search for lower states, in the DFT code (160 atoms): 46 s on one H100.", "HSE06 relaxations and searches for lower states under strain of the perfect supercell, in the DFT code, 2 runs (160 atoms): 40 to 42 s each on one H100.", "HSE06 relaxations and searches for lower states under strain of the perfect supercell, in the DFT code, 3 runs (160 atoms): 38 to 85 s each on one H200.", "HSE06 relaxations and searches for lower states under strain, in the DFT code (160 atoms): 153 s on one H100.", "DD-r²SCAN relaxation and search for lower states of the perfect supercell, in the DFT code (160 atoms): 33 s on one H200.", "DD-r²SCAN relaxation and search for lower states, in the DFT code (160 atoms): 37 s on one H100.", "r²SCAN relaxation and search for lower states of the perfect supercell, in the DFT code (160 atoms): 104 s on 8 vCPUs (AMD EPYC).", "r²SCAN relaxation and search for lower states, in the DFT code (160 atoms): 127 s on 8 vCPUs (Intel Xeon)."]}